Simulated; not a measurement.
{"formula": "CuV2Te4", "space_group": "Fd-3m", "property": "Bader charges", "method": {"name": "r²SCAN+rVV10, with Bader's analysis of the density", "program": "our DFT code", "known_error": "In our tests on over 100 crystals, our DFT code's and VASP's mean charges of an element differed by 0.01 e in the median, and by about 0.3 e at most, in perchlorates, where our DFT code's match a calculation with all the electrons."}, "notes": ["A Bader charge is not an oxidation state: in a salt it's usually smaller, and in an alloy it also counts how the atoms share the space.", "Our own script averages the atoms' charges, and gives any maximum of the density on a bond between two like atoms of a non-metal or metalloid to those atoms.", "Electrons between the atoms, as in an electride, count as an atom's unless the density has a maximum there.", "The values leave out spin–orbit coupling.", "The remaining notes are on the crystal's structure and ground state.", "r²SCAN+rVV10 can give a metal moments that are too large, or that the real one lacks, and can choose the wrong order."], "caution": "The crystal's structure or ground state is in some doubt; see the notes after the results.", "structure": {"origin_choice": 2, "cell": {"a": 11.178}, "sites": [["Cu", "8a", 0.125, 0.125, 0.125], ["V", "16d", 0.5, 0.5, 0.5], ["Te", "32e", 0.2547, 0.2547, 0.2547]], "relaxed_in": "r²SCAN+rVV10", "starting_structure": "a guess, made by putting other elements into another crystal's structure, and relaxing or resizing it with learned potentials"}, "values": {"mean_charges_e": {"Cu": 0.23, "V": 1.15, "Te": -0.63}, "mean_basin_volumes_Å3": {"Cu": 16.3, "V": 12.0, "Te": 33.5}}, "ground_state": {"method": "r²SCAN+rVV10", "program": "our DFT code", "energy_above_hull_meV_per_atom": 63, "magnetic_order": "ferromagnetic"}, "notes_on_the_results": {"notes": ["The remaining notes are on the crystal's structure and ground state.", "A distortion to a lower symmetry strains the crystal by up to 2.3% and shifts atoms by up to 0.06 Å, which is averaged out in the structure that is given."]}, "run_times": {"this_property": ["Our DFT code, r²SCAN+rVV10 single point with Bader charges (14 atoms, 245 k-points, spin-polarised): 80 s on 16 vCPUs (Intel Xeon)."]}}